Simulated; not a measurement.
{"formula": "La3Ru2In2", "space_group": "Pnma", "property": "Bader charges", "method": {"name": "r²SCAN, with Bader's analysis of the density", "program": "our DFT code", "known_error": "In our tests on over 100 crystals, our DFT code's and VASP's mean charges of an element differed by 0.01 e in the median, and by about 0.3 e at most, in perchlorates, where our DFT code's match a calculation with all the electrons."}, "notes": ["Sites are numbered by element in the order of the structure's list, and are given only where an element's atoms differ by 0.05 e or more.", "A Bader charge is not an oxidation state: in a salt it's usually smaller, and in an alloy it also counts how the atoms share the space.", "Our own script averages the atoms' charges, and gives any maximum of the density on a bond between two like atoms of a non-metal or metalloid to those atoms.", "Electrons between the atoms, as in an electride, count as an atom's unless the density has a maximum there."], "structure": {"cell": {"a": 17.641, "b": 5.013, "c": 7.885}, "sites": [["La", "4c", 0.0758, 0.25, 0.0237], ["La", "4c", 0.141, 0.25, 0.47], ["La", "4c", 0.3293, 0.25, 0.2816], ["Ru", "4c", 0.2107, 0.25, 0.0322], ["Ru", "4c", 0.4608, 0.25, 0.2108], ["In", "4c", 0.3003, 0.25, 0.717], ["In", "4c", 0.4723, 0.25, 0.8435]], "relaxed_in": "r²SCAN", "starting_structure": "a guess, made by putting other elements into another crystal's structure, and relaxing or resizing it with learned potentials"}, "values": {"mean_charges_e": {"La": 1.11, "Ru": -1.31, "In": -0.36}, "charges_of_unlike_sites_e": {"La1": 1.06, "La2": 1.32, "La3": 0.96, "In1": -0.44, "In2": -0.29}, "mean_basin_volumes_Å3": {"La": 23.7, "Ru": 25.9, "In": 25.6}}, "ground_state": {"method": "r²SCAN", "program": "our DFT code", "energy_above_hull_meV_per_atom": 3, "magnetic_order": "none"}, "run_times": {"this_property": ["Our DFT code, r²SCAN single point with Bader charges (28 atoms, 140 k-points): 57 s on 16 vCPUs (Intel Xeon)."]}}